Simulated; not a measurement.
{"formula": "ZnNb4Te8", "space_group": "F-43m", "property": "effective masses", "method": {"name": "r²SCAN+rVV10 without spin–orbit coupling or phonons, as the bare bands' conductivity masses, averaged over each edge's carriers at 300 K", "program": "The DFT code and BoltzTraP2 26.3.1", "known_error": "We have no test on magnets, whose masses depend strongly on the functional."}, "notes": ["The distance to the next band is the least at one k-point, among the states within 0.1 eV of the edge.", "The masses are averaged over magnetic domains.", "A density-of-states mass is that of one band with both spins which would hold as many carriers.", "Spin–orbit coupling splits a degenerate valence top, and in our tests on nine cubic crystals made the holes' density-of-states mass 1.8 times lighter.", "The moments are held in their order, which a real crystal may have lost at 300 K. Another order, even of nearly the same energy, can halve or double a heavy mass.", "The remaining notes are on the crystal's structure and ground state.", "r²SCAN+rVV10 can choose the wrong magnetic order, or give one to a crystal that really has none."], "caution": "Some of these results are doubtful; see the notes after them.", "values": {"electron_mass_mₑ": 1.8, "electron_density_of_states_mass_mₑ": 4.4, "effective_density_of_conduction_states_at_300_K_per_cm3": 2.3e+20, "conduction_bottom_at": "X", "distance_to_the_next_conduction_band_of_its_spin_eV": 0.11, "distance_to_the_conduction_bottom_of_the_other_spin_eV": 0.01, "hole_mass_mₑ": 0.6, "hole_density_of_states_mass_mₑ": 1.0, "effective_density_of_valence_states_at_300_K_per_cm3": 2.6e+19, "valence_top_at": "Γ", "distance_to_the_next_valence_band_of_its_spin_eV": 0.0, "distance_to_the_valence_top_of_the_other_spin_eV": 0.01}, "structure": {"cell": {"a": 11.188}, "sites": [["Zn", "4a", 0, 0, 0], ["Nb", "16e", 0.3975, 0.3975, 0.3975], ["Te", "16e", 0.1352, 0.1352, 0.1352], ["Te", "16e", 0.6366, 0.6366, 0.6366]], "relaxed_in": "r²SCAN+rVV10", "starting_structure": "a guess, made by putting other elements into another crystal's structure, and relaxing or resizing it with learned potentials"}, "ground_state": {"method": "r²SCAN+rVV10", "program": "dft", "energy_above_hull_meV_per_atom": 20, "magnetic_order": "ferrimagnetic"}, "notes_on_the_results": {"notes": ["Spin–orbit coupling, which is left out, takes much of r²SCAN+rVV10's gap, so the real masses may be far from these, and even several times lighter.", "Two bands of one spin meet at the valence top, to within 5 meV.", "The gap of these bands, 0.21 eV, is well under HSE06's, 0.52, but HSE06 can overstate the gaps of such compounds, so either may be the nearer.", "The real crystal may be a metal, without these band edges.", "The remaining notes are on the crystal's structure and ground state.", "In its magnetic order, a distortion shifts atoms by up to 0.01 Å, which is averaged out in the structure that is given.", "Calculated moments can open a gap as narrow as this crystal's in one that is really a metal, as r²SCAN's do in TaSe₂, though a real gap may also be wider."]}, "run_times": {"this_property": ["r²SCAN+rVV10 single point with band energies, 7 runs (13 atoms, 432 k-points, spin-polarised): from 25 s (bands at 1 k-point) to 2.5 min (bands at 320 k-points) on 16 vCPUs (AMD EPYC), summing to 9.4 min.", "BoltzTraP2, band interpolation and Boltzmann transport (13 atoms, 12 bands, 578 irreducible k-points): 29 s on 4 vCPUs (AMD EPYC).", "Together these used 2.5 vCPU-hours."]}}